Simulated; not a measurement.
{"series": "Selective deposition: WOCl₄ [tetrachlorooxotungsten] on a layer of each inhibitor on amorphous Al₂O₃ with 7.2 OH per nm²", "what_changes": "the inhibitor", "about": "These values are gathered from the members' own records, and the series may have further members that aren't given here. A pair of members is compared in the methods that have both. The methods disagree on it if two put it in opposite orders, each by more than any stated margin, and it's otherwise too close to tell if one is within that margin. Signs are counted likewise. A percentage is null where the mean size is within the margin. Agreement between methods doesn't show that they're right.", "quantities": [{"quantity": "the whole precursor's adsorption energy on the full layer, in eV", "methods_and_checks": ["Plane-wave PAW DFT on slabs in the DFT code. Learned potentials proposed the structures, r²SCAN+rVV10 converged them, and any other method is a single point on those. Energies have no zero-point terms. Each member has the fastest of its searched reactions, by transition-state theory at 250 °C and 10 Pa, so the sort can change along the series. A product can fall back until its by-product leaves, or until a further step uses it up, which is assumed to take a second. An H atom that splits off an arriving molecule on a metal is assumed not to return. The layer is one packing in a small periodic cell, on an ideal slab, and a missing molecule repeats in every cell. A real layer has a range of gaps, and boundaries and dirt, and can spread aside to make room. A co-reactant can also change it, as by hydrolysing a silane's remaining ligands. So these numbers don't say whether a real film grows. No barrier in a layer has been checked against a measurement. Forty cases on layers were searched again, from another seed and with twice the effort. In r²SCAN+rVV10, 76 bound states moved by 0.06 eV on average (5% of the binding), and three were lower by 0.2 to 0.9 eV. 126 reactions' tops moved by 0.15 eV (13% of their mean distance from the gas's level): 12 were lower by 0.2 to 1.3 eV, and 14 higher by 0.2 to 1.0. So the fastest rate at 250 °C moved over a hundredfold on 17 of 75 faces. Both searches share their potentials and their rules for sites, and can miss the same path. These are calculated steps on ideal slabs, and no forecast of whether or where a film grows, even where the methods agree. A rule that we built on such steps called 22 of 50 published cases of selective deposition rightly (44%), where always saying “no selectivity” gets 25."], "members": [{"member": "SiMe₃(NMe₂) [(dimethylamino)trimethylsilane]", "r²SCAN+rVV10": -0.7, "rev-vdW-DF2": -0.57, "optB88-vdW": -0.88, "HSE06-D3(BJ)": -0.88}, {"member": "aniline", "r²SCAN+rVV10": -0.52, "rev-vdW-DF2": -0.47, "optB88-vdW": -0.68, "HSE06-D3(BJ)": -0.55}], "agreement": {"margin": 0.1, "all methods": {"on_each_member's_sign": {"agree": 2, "disagree": 0}, "on_each_pair's_order": {"agree": 0, "disagree": 0, "too_close_to_tell": 1}}, "rev-vdW-DF2 against r²SCAN+rVV10": {"on_each_member's_sign": {"agree": 2, "disagree": 0}, "on_each_pair's_order": {"agree": 0, "disagree": 0, "too_close_to_tell": 1}, "mean_difference": 0.09, "mean_absolute_difference_as_percent_of_the_mean_size": 14.8, "mean_absolute_difference_in_changes_between_members_as_percent_of_their_mean_size": 44.4}, "optB88-vdW against r²SCAN+rVV10": {"on_each_member's_sign": {"agree": 2, "disagree": 0}, "on_each_pair's_order": {"agree": 1, "disagree": 0}, "mean_difference": -0.17, "mean_absolute_difference_as_percent_of_the_mean_size": 27.9, "mean_absolute_difference_in_changes_between_members_as_percent_of_their_mean_size": 11.1}, "HSE06-D3(BJ) against r²SCAN+rVV10": {"on_each_member's_sign": {"agree": 2, "disagree": 0}, "on_each_pair's_order": {"agree": 1, "disagree": 0}, "mean_difference": -0.105, "mean_absolute_difference_as_percent_of_the_mean_size": 17.2, "mean_absolute_difference_in_changes_between_members_as_percent_of_their_mean_size": 83.3}}}, {"quantity": "the energy of the fastest reaction's top on the full layer, from the reactants, in eV", "methods_and_checks": ["Plane-wave PAW DFT on slabs in the DFT code. Learned potentials proposed the structures, r²SCAN+rVV10 converged them, and any other method is a single point on those. Energies have no zero-point terms. Each member has the fastest of its searched reactions, by transition-state theory at 250 °C and 10 Pa, so the sort can change along the series. A product can fall back until its by-product leaves, or until a further step uses it up, which is assumed to take a second. An H atom that splits off an arriving molecule on a metal is assumed not to return. The layer is one packing in a small periodic cell, on an ideal slab, and a missing molecule repeats in every cell. A real layer has a range of gaps, and boundaries and dirt, and can spread aside to make room. A co-reactant can also change it, as by hydrolysing a silane's remaining ligands. So these numbers don't say whether a real film grows. No barrier in a layer has been checked against a measurement. Forty cases on layers were searched again, from another seed and with twice the effort. In r²SCAN+rVV10, 76 bound states moved by 0.06 eV on average (5% of the binding), and three were lower by 0.2 to 0.9 eV. 126 reactions' tops moved by 0.15 eV (13% of their mean distance from the gas's level): 12 were lower by 0.2 to 1.3 eV, and 14 higher by 0.2 to 1.0. So the fastest rate at 250 °C moved over a hundredfold on 17 of 75 faces. Both searches share their potentials and their rules for sites, and can miss the same path. These are calculated steps on ideal slabs, and no forecast of whether or where a film grows, even where the methods agree. A rule that we built on such steps called 22 of 50 published cases of selective deposition rightly (44%), where always saying “no selectivity” gets 25."], "members": [{"member": "SiMe₃(NMe₂) [(dimethylamino)trimethylsilane]", "note": "O–H* + WOCl₄ → O–WOCl₃* + HCl. Somewhere on its path other bonds changed too, or an inhibitor was pushed up.", "r²SCAN+rVV10": 0.63, "rev-vdW-DF2": 0.75, "optB88-vdW": 0.41, "HSE06-D3(BJ)": 0.51}, {"member": "aniline", "note": "[C₆H₆N]* + WOCl₄ → Cl* + [C₆H₆N]WOCl₃, where the inhibitor's group is in square brackets. Its top is a constrained structure, and no saddle.", "r²SCAN+rVV10": 1.66, "rev-vdW-DF2": 2.03, "optB88-vdW": 1.75, "HSE06-D3(BJ)": 1.44}], "agreement": {"margin": 0.1, "all methods": {"on_each_member's_sign": {"agree": 2, "disagree": 0}, "on_each_pair's_order": {"agree": 1, "disagree": 0}}, "rev-vdW-DF2 against r²SCAN+rVV10": {"on_each_member's_sign": {"agree": 2, "disagree": 0}, "on_each_pair's_order": {"agree": 1, "disagree": 0}, "mean_difference": 0.245, "mean_absolute_difference_as_percent_of_the_mean_size": 21.4, "mean_absolute_difference_in_changes_between_members_as_percent_of_their_mean_size": 24.3}, "optB88-vdW against r²SCAN+rVV10": {"on_each_member's_sign": {"agree": 2, "disagree": 0}, "on_each_pair's_order": {"agree": 1, "disagree": 0}, "mean_difference": -0.065, "mean_absolute_difference_as_percent_of_the_mean_size": 13.5, "mean_absolute_difference_in_changes_between_members_as_percent_of_their_mean_size": 30.1}, "HSE06-D3(BJ) against r²SCAN+rVV10": {"on_each_member's_sign": {"agree": 2, "disagree": 0}, "on_each_pair's_order": {"agree": 1, "disagree": 0}, "mean_difference": -0.17, "mean_absolute_difference_as_percent_of_the_mean_size": 14.8, "mean_absolute_difference_in_changes_between_members_as_percent_of_their_mean_size": 9.7}}}, {"quantity": "the whole precursor's adsorption energy on the layer with one molecule missing, in eV", "methods_and_checks": ["Plane-wave PAW DFT on slabs in the DFT code. Learned potentials proposed the structures, r²SCAN+rVV10 converged them, and any other method is a single point on those. Energies have no zero-point terms. Each member has the fastest of its searched reactions, by transition-state theory at 250 °C and 10 Pa, so the sort can change along the series. A product can fall back until its by-product leaves, or until a further step uses it up, which is assumed to take a second. An H atom that splits off an arriving molecule on a metal is assumed not to return. The layer is one packing in a small periodic cell, on an ideal slab, and a missing molecule repeats in every cell. A real layer has a range of gaps, and boundaries and dirt, and can spread aside to make room. A co-reactant can also change it, as by hydrolysing a silane's remaining ligands. So these numbers don't say whether a real film grows. No barrier in a layer has been checked against a measurement. Forty cases on layers were searched again, from another seed and with twice the effort. In r²SCAN+rVV10, 76 bound states moved by 0.06 eV on average (5% of the binding), and three were lower by 0.2 to 0.9 eV. 126 reactions' tops moved by 0.15 eV (13% of their mean distance from the gas's level): 12 were lower by 0.2 to 1.3 eV, and 14 higher by 0.2 to 1.0. So the fastest rate at 250 °C moved over a hundredfold on 17 of 75 faces. Both searches share their potentials and their rules for sites, and can miss the same path. These are calculated steps on ideal slabs, and no forecast of whether or where a film grows, even where the methods agree. A rule that we built on such steps called 22 of 50 published cases of selective deposition rightly (44%), where always saying “no selectivity” gets 25."], "members": [{"member": "SiMe₃(NMe₂) [(dimethylamino)trimethylsilane]", "r²SCAN+rVV10": -1.34, "rev-vdW-DF2": -1.12, "optB88-vdW": -1.45, "HSE06-D3(BJ)": -1.53, "ωB97M-V": -1.44}, {"member": "aniline", "r²SCAN+rVV10": -0.75, "rev-vdW-DF2": -0.59, "optB88-vdW": -0.91, "HSE06-D3(BJ)": -0.75}], "agreement": {"margin": 0.1, "all methods": {"on_each_member's_sign": {"agree": 2, "disagree": 0}, "on_each_pair's_order": {"agree": 1, "disagree": 0}}, "rev-vdW-DF2 against r²SCAN+rVV10": {"on_each_member's_sign": {"agree": 2, "disagree": 0}, "on_each_pair's_order": {"agree": 1, "disagree": 0}, "mean_difference": 0.19, "mean_absolute_difference_as_percent_of_the_mean_size": 18.2, "mean_absolute_difference_in_changes_between_members_as_percent_of_their_mean_size": 10.2}, "optB88-vdW against r²SCAN+rVV10": {"on_each_member's_sign": {"agree": 2, "disagree": 0}, "on_each_pair's_order": {"agree": 1, "disagree": 0}, "mean_difference": -0.135, "mean_absolute_difference_as_percent_of_the_mean_size": 12.9, "mean_absolute_difference_in_changes_between_members_as_percent_of_their_mean_size": 8.5}, "HSE06-D3(BJ) against r²SCAN+rVV10": {"on_each_member's_sign": {"agree": 2, "disagree": 0}, "on_each_pair's_order": {"agree": 1, "disagree": 0}, "mean_difference": -0.095, "mean_absolute_difference_as_percent_of_the_mean_size": 9.1, "mean_absolute_difference_in_changes_between_members_as_percent_of_their_mean_size": 32.2}}}, {"quantity": "the energy of the fastest reaction's top on the layer with one molecule missing, from the reactants, in eV", "methods_and_checks": ["Plane-wave PAW DFT on slabs in the DFT code. Learned potentials proposed the structures, r²SCAN+rVV10 converged them, and any other method is a single point on those. Energies have no zero-point terms. Each member has the fastest of its searched reactions, by transition-state theory at 250 °C and 10 Pa, so the sort can change along the series. A product can fall back until its by-product leaves, or until a further step uses it up, which is assumed to take a second. An H atom that splits off an arriving molecule on a metal is assumed not to return. The layer is one packing in a small periodic cell, on an ideal slab, and a missing molecule repeats in every cell. A real layer has a range of gaps, and boundaries and dirt, and can spread aside to make room. A co-reactant can also change it, as by hydrolysing a silane's remaining ligands. So these numbers don't say whether a real film grows. No barrier in a layer has been checked against a measurement. Forty cases on layers were searched again, from another seed and with twice the effort. In r²SCAN+rVV10, 76 bound states moved by 0.06 eV on average (5% of the binding), and three were lower by 0.2 to 0.9 eV. 126 reactions' tops moved by 0.15 eV (13% of their mean distance from the gas's level): 12 were lower by 0.2 to 1.3 eV, and 14 higher by 0.2 to 1.0. So the fastest rate at 250 °C moved over a hundredfold on 17 of 75 faces. Both searches share their potentials and their rules for sites, and can miss the same path. These are calculated steps on ideal slabs, and no forecast of whether or where a film grows, even where the methods agree. A rule that we built on such steps called 22 of 50 published cases of selective deposition rightly (44%), where always saying “no selectivity” gets 25."], "members": [{"member": "SiMe₃(NMe₂) [(dimethylamino)trimethylsilane]", "note": "O–H* + WOCl₄ → O–WOCl₃* + HCl.", "r²SCAN+rVV10": -0.8, "rev-vdW-DF2": -0.6, "optB88-vdW": -0.9, "HSE06-D3(BJ)": -0.96, "ωB97M-V": -0.82}, {"member": "aniline", "note": "[C₆H₆N]* + WOCl₄ → Cl* + [C₆H₆N]WOCl₃, where the inhibitor's group is in square brackets. Its top is a constrained structure, and no saddle. Somewhere on its path other bonds changed too, or an inhibitor was pushed up.", "r²SCAN+rVV10": 0.24, "rev-vdW-DF2": 0.44, "optB88-vdW": 0.11, "HSE06-D3(BJ)": 0.14}], "agreement": {"margin": 0.1, "all methods": {"on_each_member's_sign": {"agree": 2, "disagree": 0}, "on_each_pair's_order": {"agree": 1, "disagree": 0}}, "rev-vdW-DF2 against r²SCAN+rVV10": {"on_each_member's_sign": {"agree": 2, "disagree": 0}, "on_each_pair's_order": {"agree": 1, "disagree": 0}, "mean_difference": 0.2, "mean_absolute_difference_as_percent_of_the_mean_size": 38.5, "mean_absolute_difference_in_changes_between_members_as_percent_of_their_mean_size": 0.0}, "optB88-vdW against r²SCAN+rVV10": {"on_each_member's_sign": {"agree": 2, "disagree": 0}, "on_each_pair's_order": {"agree": 1, "disagree": 0}, "mean_difference": -0.115, "mean_absolute_difference_as_percent_of_the_mean_size": 22.1, "mean_absolute_difference_in_changes_between_members_as_percent_of_their_mean_size": 2.9}, "HSE06-D3(BJ) against r²SCAN+rVV10": {"on_each_member's_sign": {"agree": 2, "disagree": 0}, "on_each_pair's_order": {"agree": 1, "disagree": 0}, "mean_difference": -0.13, "mean_absolute_difference_as_percent_of_the_mean_size": 25.0, "mean_absolute_difference_in_changes_between_members_as_percent_of_their_mean_size": 5.8}}}]}